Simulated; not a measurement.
{"formula": "FeSc7Br12", "space_group": "R-3", "property": "effective masses", "method": {"name": "r²SCAN+rVV10 without spin–orbit coupling or phonons, as the bare bands' conductivity masses, averaged over each edge's carriers at 300 K", "program": "The DFT code and BoltzTraP2 26.3.1"}, "notes": ["A carrier's mass is the harmonic mean over directions.", "The distance to the next band is the least at one k-point, among the states within 0.1 eV of the edge.", "The masses are averaged over magnetic domains.", "The moments are held in their order, which a real crystal may have lost at 300 K. Another order, even of nearly the same energy, can halve or double a heavy mass.", "The remaining notes are on the crystal's structure and ground state.", "Without a U, the gap in r²SCAN+rVV10 of a compound with moments on an open d shell can be several times too narrow.", "r²SCAN+rVV10 can choose the wrong magnetic order, or give one to a crystal that really has none."], "caution": "Some of these results are doubtful; see the notes after them.", "structure": {"cell": {"a": 13.814, "c": 9.507}, "sites": [["Fe", "3a", 0, 0, 0], ["Sc", "3b", 0, 0, 0.5], ["Sc", "18f", 0.0451, 0.1619, 0.8608], ["Br", "18f", 0.0197, 0.587, 0.6608], ["Br", "18f", 0.0501, 0.1757, 0.3367]], "relaxed_in": "r²SCAN+rVV10", "starting_structure": "a guess, made by putting other elements into another crystal's structure, and relaxing or resizing it with learned potentials"}, "values": {"electron_mass_mₑ": 9.4, "electron_masses_by_direction_mₑ": {"in the ab plane": 26, "along c": 4.1}, "electron_density_of_states_mass_mₑ": 7.4, "effective_density_of_conduction_states_at_300_K_per_cm3": 5e+20, "distance_to_the_next_conduction_band_of_its_spin_eV": 0.01, "hole_mass_mₑ": 3.2, "hole_masses_by_direction_mₑ": {"in the ab plane": 4.3, "along c": 2.1}, "hole_density_of_states_mass_mₑ": 3.7, "effective_density_of_valence_states_at_300_K_per_cm3": 1.8e+20, "distance_to_the_next_valence_band_of_its_spin_eV": 0.0}, "ground_state": {"method": "r²SCAN+rVV10", "program": "dft", "energy_above_hull_meV_per_atom": 0, "magnetic_order": "antiferromagnetic", "kind_of_order_is_decided_in_this_method": false}, "notes_on_the_results": {"notes": ["The gap of these bands, 0.11 eV, is well under HSE06's, 0.47, but HSE06 can overstate the gaps of such compounds, so either may be the nearer.", "The real crystal may be a metal, without these band edges.", "The magnetic cell is twice as large as the crystal's primitive cell. That folds the bands, so the next band can be the same one, brought from another wavevector.", "The remaining notes are on the crystal's structure and ground state.", "The magnetic order is undecided, since the lowest states are too close to rank with confidence. The spins lie 8.6 Å or more apart and hardly couple, so they would be paramagnetic at all but the lowest temperatures."], "on_the_method": {"known_error": "We have no test on magnets or on bands as narrow as its electrons' and holes', whose masses depend strongly on the functional, and whose real carriers often hop as small polarons."}}, "run_times": {"this_property": ["r²SCAN+rVV10 single point with band energies, 5 runs (40 atoms, 108 k-points, spin-polarised): from 3.6 min (bands at 31 k-points) to 8.2 min (bands at 320 k-points) on 16 vCPUs, summing to 30 min.", "BoltzTraP2, band interpolation and Boltzmann transport (40 atoms, 22 bands, 460 irreducible k-points): 5 s on 4 vCPUs (Intel Xeon).", "Together these used 8.1 vCPU-hours."]}}